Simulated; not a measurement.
{"title": "Diffusion of V through TiC, as an interstitial", "series": ["Guests in TiC, between the sites", "V in conducting carbides, between the sites"], "method": "Plane-wave PAW DFT in our DFT code, in a neutral periodic cell of the ideal crystal, of fixed size, at 0 K, with no zero-point energy or spin–orbit coupling. The learned potential PET-OMat-S 1.0 proposed starting structures, and gives none of the values. r²SCAN relaxed them with quicker settings: a 2×2×2 k-mesh, a smearing of 0.2 eV, coarser grids, larger cores for a host's late metals, and plane waves that fade out around 390 eV. r²SCAN's energies are single points at those structures, on a 6×6×6 mesh (interpolated from a coarser one) with that cutoff at 390 eV and a search for lower electronic and magnetic states, and are extrapolated from a smearing of 0.1 eV to none. PBEsol, RPBE and optB86b-vdW gave single points on the coarse mesh, with spin only where r²SCAN has moments and with those structures stretched to each one's own lattice, and take r²SCAN's correction for the mesh.", "search": "The potential found 9 forms and tried 55 paths between them. r²SCAN then made 13 relaxations, screened the saddles that could matter by single points, and made 1 climbing-image elastic band, from bent starts. No saddle's vibrations were calculated. The search lets the guest push out a host atom that stays near, but adds no other defect to the ideal crystal. This is diffusion through the perfect lattice, while in a real film grain boundaries are often much faster.", "definitions": "The migration barrier is the highest saddle of the lowest path found on which the guest can travel without end, over the defect's lowest form. The highest saddle over the guest's own element is the solution energy plus the barrier. The guest comes from body-centred cubic V. The host's formation energy takes its carbon from diamond. A relaxation volume is by how much the defect would swell a free crystal, and directions are on the conventional cell's three axes.", "known_errors": "Interstitials' barriers in compounds haven't been checked against measurements. In tests, a final mesh 1.6 times as dense moved 9 barriers by 0.01 eV on average (0.4% of their size, and 0.03 eV at most), and 21 vacancies' formation energies by 0.03 eV on average (1.4% of their size, and 0.13 eV at most). Cells of twice the size moved 14 barriers by 0.09 eV on average (3.0% of their size, and 0.39 eV at most), and 12 vacancies' formation energies by 0.07 eV on average (2.3% of their size, and 0.29 eV at most). VASP in our DFT code's place moved 7 barriers by 0.01 eV on average (0.3% of their size, and 0.02 eV at most), and 4 vacancies' formation energies by 0.01 eV on average (0.3% of their size, and 0.02 eV at most). The search can miss a lower path or form. Of 53 routes that a test searched again, twice as hard and with other potentials, 4 ended with a saddle or a resting form over 0.1 eV lower, and 2 with one that much higher, by up to 23% of the barrier. ", "host": {"name": "TiC", "structure": "rock salt", "space_group": "Fm-3m (225)", "r²SCAN lattice constants, Å": [4.328, 4.328, 4.328], "r²SCAN bulk modulus, GPa": 263, "supercell": "128 sites, at least 12.24 Å from their images", "formation energy, eV per atom": {"r²SCAN": -1.04, "PBEsol": -0.93, "RPBE": -0.88, "optB86b-vdW": -0.97}, "r²SCAN mean Bader charges, e": {"Ti": 1.79, "C": -1.79}, "r²SCAN chemical potentials, in eV from the pure elements'": {"Ti-rich (where C vacancies cost nothing)": {"Ti": -1.29, "C": -0.8}, "C-rich": {"Ti": -2.09, "C": 0.0}}}, "values": {"migration barrier, eV": {"r²SCAN": 1.07, "PBEsol": 0.8, "RPBE": 0.91, "optB86b-vdW": 0.84}, "solution energy, eV": {"r²SCAN": 6.56, "PBEsol": 6.95, "RPBE": 6.46, "optB86b-vdW": 6.77}, "highest saddle over the guest's own element, eV": {"r²SCAN": 7.62, "PBEsol": 7.74, "RPBE": 7.37, "optB86b-vdW": 7.61}, "directions": "That barrier is for travel in all three dimensions.", "agreement": "r²SCAN, PBEsol, RPBE and optB86b-vdW put the migration barrier from 0.80 to 1.07 eV, a spread of 25% of r²SCAN's value."}, "rates": {"about": "Each is log₁₀ of a rate in s⁻¹, as ν exp(−E/kT) with that functional's energy. ν is 8.6 THz, the frequency in a sine-shaped well of the limiting hop's r²SCAN height, length and mass. That leaves out the entropy and the number of equivalent hops, which can add two or more decades, and an error of 0.1 eV is 0.75 decades at 400 °C.", "one interstitial's passages over the highest saddle": {"100 °C": {"r²SCAN": -1.5, "PBEsol": 2.2, "RPBE": 0.7, "optB86b-vdW": 1.6}, "400 °C": {"r²SCAN": 5.0, "PBEsol": 7.0, "RPBE": 6.1, "optB86b-vdW": 6.6}, "800 °C": {"r²SCAN": 7.9, "PBEsol": 9.2, "RPBE": 8.7, "optB86b-vdW": 9.0}}}, "the lowest form, in r²SCAN": {"form": "The guest lies off the sites, 1.87 Å from the nearest.", "guest's nearest atoms' distances, Å": {"C": [1.87, 1.87, 1.87, 1.88], "Ti": [2.27, 2.27, 2.27, 2.27]}, "guest's Bader charge, e": 1.13, "guest's Bader volume, Å³": 7.2, "guest's moment, μB": 0.0, "relaxation volume, Å³": 21.6, "atoms around the guest (x y z from it, Å)": "C 1.08 1.08 -1.08; C 1.08 -1.08 1.08; C -1.08 1.08 1.08; C -1.08 -1.08 -1.08; Ti -1.32 1.30 -1.32; Ti -1.32 -1.32 1.30; Ti 1.30 -1.32 -1.32; Ti 1.31 1.31 1.31"}, "the highest saddle, in r²SCAN": {"on a hop in which": "the guest moves 1.18 Å", "guest's nearest atoms' distances, Å": {"C": [1.84, 1.84, 2.17, 2.37], "Ti": [2.01, 2.2]}, "guest's Bader charge, e": 1.09, "guest's Bader volume, Å³": 7.9, "guest's moment, μB": 0.0, "relaxation volume, Å³": 20.8, "atoms around the guest (x y z from it, Å)": "C 0.94 0.10 -1.57; C -1.57 0.10 0.94; Ti 1.42 0.13 1.42; C 0.81 -1.85 0.81; Ti -1.55 0.10 -1.55; C 0.82 2.07 0.82; Ti 0.88 -2.11 -1.40; Ti -1.40 -2.10 0.88; C -1.33 -2.03 -1.33; Ti 0.87 2.26 -1.38; Ti -1.38 2.26 0.87; C -1.34 2.23 -1.34; Ti 3.06 0.10 -1.35; Ti -1.35 0.10 3.07; C 3.24 0.10 0.85; C 0.85 0.10 3.24"}, "path": {"about": "Energies here are r²SCAN's with the quicker settings, over form A, which is the lowest with the final ones. These hops can be repeated without end, and each round advances the guest by 2.16 Å along [1 0 0] on average.", "forms": {"A": {"energy, eV": 0.0, "form": "The guest lies off the sites, 1.87 Å from the nearest."}, "B": {"energy, eV": 1.07, "form": "The guest lies off the sites, 1.01 Å from the nearest. Empty or shared site: Ti (1.0 Å from the guest). An atom of Ti (2.0 Å from the guest) lies off the sites, 1.9 Å from an atom of C."}}, "hops": [{"from": "A", "to": "B", "in which": "the guest moves 1.18 Å", "top, eV": 1.1}, {"from": "B", "to": "A", "in which": "the guest moves 1.18 Å", "top, eV": 1.1}]}, "run_times": ["r²SCAN relaxation of the perfect supercell, in our DFT code (128 atoms): 61 s on 16 vCPUs (AMD EPYC).", "r²SCAN single points at the full cutoff, on the fine mesh with a search for lower electronic states, and on the coarse mesh, in our DFT code (128 atoms): 355 s on 32 vCPUs (AMD EPYC).", "single points in PBEsol, RPBE, optB86b-vdW, in our DFT code (128 atoms): 114 s on 8 vCPUs (AMD EPYC).", "relaxations of a reference crystal or molecule in each functional, in our DFT code, 8 runs (1 to 8 atoms): 4 to 14 s each on 8 vCPUs (AMD EPYC).", "a search for forms and paths with the learned potential PET-OMat-S 1.0, which only proposes structures (129 atoms): 967 s on 8 vCPUs (Intel Xeon).", "a stretch of the search for the lowest path, which is many r²SCAN relaxations and elastic bands, in our DFT code (129 atoms): 73 s on one H100.", "r²SCAN single points at the full cutoff, on the fine mesh with a search for lower electronic states, and on the coarse mesh, in our DFT code, 2 runs (129 atoms): 28 to 30 s each on one H100.", "single points in PBEsol, RPBE, optB86b-vdW, in our DFT code (129 atoms): 19 s on one H100."]}